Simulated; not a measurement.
{"material": "P4₂/mnm IrO₂(100) on F-43m NbRuSb(110)", "family": "metals on semiconductors and insulators", "design": {"substrate": "NbRuSb", "film": "IrO2", "fit": 1}, "method": "One abrupt interface between two stoichiometric slabs in vacuum, at 0 K, with the film strained to the substrate. Indices are on the axes of each space group's standard setting. Each crystal was relaxed beforehand in r²SCAN+rVV10 in VASP. The learned potential PET-MAD ranked its faces and endings, and with D3 chose the arrangement, and but for magnetic metals and some other magnets set the film's thinning and inner displacements and each slab's far face, which DFT holds as they are. r²SCAN+rVV10 in our DFT code (PAW, 480 eV, dipole correction) relaxed up to 6 Å on each side of the interface, and the same atoms of each slab alone, for up to three pairs of endings. The values are those of the pair with the highest work of separation less the cost of its two cuts, which is the potential's less what the bare slabs gain in DFT. Band edges are those of the unstrained bulk crystals in HSE06, plus any spin–orbit shift from r²SCAN in VASP, lined up by the atoms' potentials in each slab's middle, and followed to the interface along any field there.", "check_against_measurements": {"summary": "The barriers were compared with published measurements on 249 pairs, whatever face was measured and with a pair's two barriers related by its measured gap, and were 0.45 eV off for electrons and 0.53 for holes (root mean square), with the largest misses on wide gaps. Their differences between two substrates under one metal beat predicting none, though for electrons only narrowly without the gaps of over 5 eV, but those between two metals on one substrate didn't: they were 0.44 eV off against 0.38, though 70% of those measured at 0.2 eV or more had the right sign. The works were compared with those of 62 pairs, mostly from liquid drops on ceramics or glass and then raised by 28% (the median by which the solid metals' calculated surface energies exceed their liquids' measured surface tensions), and were 0.76 J/m² too high on average, most of all on nitrides, SiC and diamond, and their differences were worse than predicting none (1.04 against 0.54 J/m²). The dipole is unchecked. Where two metals' barriers were calculated to differ by 0.65 eV or more, the measured difference was typically a third of that, so a ranking of metals is the calculation's, and may not hold in real contacts. The 25 electron barriers that were calculated at 0.6 eV or less, with 1.5 eV or more for holes, were 0.5 eV too low on average. About a fifth of the library was added after this comparison: most of its magnets, ordered alloys and semimetals, every crystal of over 24 atoms, and those with Pr, Nd or a noble gas. Eleven electron barriers with those metals, seven of them Cr's, were then 0.77 eV off, or 0.43 without Cr on BN, which was 2.2 eV too low. Three more were stopped unfinished.", "properties": {"electron barrier": {"bar": "missed, with an error in a change of substrate of 0.63 eV, against a bar of 0.40 and 1.31 for predicting no change", "least_change_taken_as_resolved": "0.65 eV"}, "hole barrier": {"bar": "missed, with an error in a change of substrate of 0.80 eV, against a bar of 0.40 and 1.71 for predicting no change", "least_change_taken_as_resolved": "0.8 eV"}}, "failed": {"a barrier's change between two metals on one substrate": "an error of 0.44 eV, against a bar of 0.40 and 0.38 for predicting no change", "work of separation": "an error in a change of 1.04 J/m², against a bar of 0.45 and 0.54 for predicting no change"}}, "known_limit": "Against measurements of liquid metals on crystals with a gap, this method's works of separation did worse than predicting no change. They are those of ideal, clean faces, and can be many times the measured ones, above all on diamond, SiC and nitrides. Our DFT code often warns that a k-mesh, which is shifted off Γ, lacks the crystal's symmetry. For 107 bulk crystals with that warning, the HSE06 gaps were within 0.1 eV of VASP's. Its effect on the slabs is untested.", "warnings": ["Nothing tests how far the two crystals would react in time, or whether this interface could be grown. Other faces, endings or oxygen contents can give very different values."], "caution": "Some of these results are doubtful; see the notes after them.", "substrate": {"formula": "NbRuSb", "space_group": "F-43m", "lattice_lengths_A": [6.15, 6.15, 6.15], "face": "(110)", "cells_in_the_ending": 1, "outer_planes_before_relaxing": "NbRuSb, NbRuSb at 2.2 Å", "on_the_relaxed_bare_face": "each element's outermost atom lies at a depth of 0.0 Å for Sb, 0.4 Å for Ru and 0.4 Å for Nb", "hse06_gap_eV": 0.99, "r2scan_rvv10_gap_without_spin_orbit_coupling_eV": 0.56, "spin_orbit_coupling_included": true, "bare_ionisation_energy_eV": 4.68, "bare_electron_affinity_eV": 3.68}, "film": {"formula": "IrO2", "space_group": "P4_2/mnm", "lattice_lengths_A": [4.47, 4.47, 3.159], "face": "(100)", "cells_in_the_ending": 1, "outer_planes_before_relaxing": "O, Ir at 0.9 Å, O at 1.7 Å, O at 2.2 Å", "on_the_relaxed_bare_face": "each element's outermost atom lies at a depth of 0.0 Å for O and 0.9 Å for Ir", "note": "The lattice lengths are the unstrained crystal's, and the bare levels the strained film's.", "bare_work_function_eV": 6.07}, "fit": "2 cells of IrO₂(100) on 1 of NbRuSb(110), with [010] along [1-10], in 26.7 Å² and 69 atoms; the film is strained by −2.7% and −2.7% in the plane and +3.6% along its normal", "values": {"electron_barrier_eV": 0.75, "hole_barrier_eV": 0.24, "work_of_separation_J_per_m2": 3.48, "shortest_distance_across_A": 1.98, "interface_dipole_eV": 1.63}, "standard_errors": {"electron_barrier_eV": 0.2, "hole_barrier_eV": 0.2, "interface_dipole_eV": 0.2}, "definitions": {"electron_barrier_eV": "The substrate's conduction edge less the Fermi level.", "hole_barrier_eV": "The Fermi level less the substrate's valence edge.", "work_of_separation_J_per_m2": "The energy to part the interface into two relaxed slabs, with the film still strained.", "shortest_distance_across_A": "The shortest distance between an atom of the substrate and one of the film.", "interface_dipole_eV": "How far joining raises the film's levels against the substrate's, from where a common vacuum level puts them.", "standard_errors": "Rough allowances for tied endings, a field in a slab, charge in r²SCAN's bands or a semimetal's gap on the k-mesh. They aren't statistical, and leave out the method's own error."}, "search": ["the learned potential PET-MAD, with D3's dispersion, relaxed 32 placings, and has a work of separation of 3.56 J/m² for this one", "NbRuSb ends, before relaxing and in one cell of its face, in NbRuSb, NbRuSb at 2.2 Å", "IrO₂ ends, before relaxing and in one cell of its face, in O, Ir at 0.9 Å, O at 1.7 Å, O at 2.2 Å"], "other_endings": [], "bonding": "shortest distance across 1.98 Å (O–Nb, the film's atom first); contacts within 1.17 times their covalent radii and 0.7 Å of both atoms' shortest: O–Nb 11.2 per nm² at 1.98–2.55 Å, O–Ru 3.7 per nm² at 1.99 Å, Ir–Nb 3.7 per nm² at 2.51 Å, Ir–Sb 3.7 per nm² at 2.69 Å", "structure": {"cell_A": [[4.349, 0.0, 0.0], [0.0, 6.15, 0.0], [0.0, 0.0, 50.4]], "symbols": "Nb Ru Sb Nb Ru Sb Nb Ru Sb Nb Ru Sb Nb Ru Sb Nb Ru Sb Nb Ru Sb Nb Ru Sb Nb Ru Sb Nb Ru Sb Nb Ru Sb O Ir O O Ir O O Ir O O Ir O O Ir O O Ir O O Ir O O Ir O O Ir O O Ir O O Ir O O Ir O", "substrate_atoms": 33, "positions_from_the_learned_potential_A": [[4.35, 0.06, 7.09], [2.18, 1.54, 7.12], [4.35, 3.19, 6.81], [2.17, 3.06, 9.06], [0.0, 4.67, 9.12], [2.17, 6.14, 9.19], [0.0, 0.01, 11.32], [2.17, 1.54, 11.32], [4.35, 3.08, 11.28], [2.17, 3.07, 13.47], [0.0, 4.61, 13.47], [2.17, 0.0, 13.47], [0.0, 0.0, 15.64], [2.17, 1.54, 15.64], [0.0, 3.07, 15.64], [2.17, 3.07, 17.82], [0.0, 4.61, 17.82], [2.17, 0.0, 17.82], [0.0, 0.0, 19.99], [2.17, 1.54, 19.99], [0.0, 3.07, 19.99], [2.17, 3.07, 22.17], [0.0, 4.61, 22.17], [2.17, 0.0, 22.17], [0.0, 0.02, 24.36], [2.17, 1.55, 24.3], [4.34, 3.08, 24.33], [2.17, 3.13, 26.46], [0.01, 4.64, 26.48], [2.18, 0.05, 26.56], [0.45, 5.78, 29.36], [2.15, 1.71, 28.54], [0.0, 3.05, 28.53], [0.43, 0.85, 43.59], [0.97, 2.39, 42.57], [1.92, 0.85, 41.71], [4.15, 2.39, 41.04], [3.19, 0.85, 40.24], [2.28, 2.39, 39.38], [0.11, 0.85, 38.75], [1.01, 2.39, 37.9], [1.91, 0.85, 37.05], [4.08, 2.38, 36.44], [3.18, 0.85, 35.58], [2.26, 2.39, 34.76], [0.08, 0.84, 34.08], [1.02, 2.38, 33.27], [2.0, 0.82, 32.56], [4.13, 2.35, 31.73], [3.2, 0.86, 30.86], [2.07, 2.39, 30.4], [0.43, 3.92, 43.59], [0.97, 5.46, 42.57], [1.92, 3.92, 41.71], [4.15, 5.46, 41.04], [3.19, 3.92, 40.24], [2.28, 5.46, 39.38], [0.11, 3.92, 38.75], [1.01, 5.46, 37.9], [1.91, 3.92, 37.05], [4.08, 5.46, 36.44], [3.18, 3.92, 35.58], [2.23, 5.45, 34.79], [0.07, 3.92, 34.07], [1.04, 5.46, 33.26], [2.01, 3.94, 32.5], [0.0, 5.48, 31.49], [3.27, 3.88, 30.86], [2.26, 5.38, 29.96]], "relaxed_positions_A": [[4.35, 0.06, 7.09], [2.18, 1.54, 7.12], [4.35, 3.19, 6.81], [2.17, 3.06, 9.06], [0.0, 4.67, 9.12], [2.17, 6.14, 9.19], [0.0, 0.01, 11.32], [2.17, 1.54, 11.32], [4.35, 3.08, 11.28], [2.17, 3.07, 13.47], [0.0, 4.61, 13.47], [2.17, 0.0, 13.47], [0.0, 0.0, 15.64], [2.17, 1.54, 15.64], [0.0, 3.07, 15.64], [2.17, 3.07, 17.82], [0.0, 4.61, 17.82], [2.17, 0.0, 17.82], [0.0, 0.0, 19.99], [2.17, 1.54, 19.99], [0.0, 3.07, 19.99], [2.17, 3.07, 22.17], [0.0, 4.61, 22.17], [2.17, 0.0, 22.17], [-0.0, 0.0, 24.37], [2.16, 1.55, 24.33], [4.33, 3.09, 24.33], [2.14, 3.07, 26.48], [0.0, 4.61, 26.52], [2.18, 0.02, 26.53], [0.42, 5.75, 29.37], [2.11, 1.66, 28.59], [-0.01, 3.02, 28.54], [0.47, 0.83, 43.61], [1.01, 2.37, 42.59], [1.96, 0.83, 41.73], [4.18, 2.37, 41.06], [3.23, 0.84, 40.25], [2.32, 2.37, 39.4], [0.15, 0.83, 38.77], [1.05, 2.37, 37.92], [1.94, 0.83, 37.07], [4.12, 2.37, 36.46], [3.22, 0.83, 35.6], [2.31, 2.37, 34.77], [0.13, 0.82, 34.11], [1.05, 2.37, 33.28], [2.06, 0.82, 32.58], [4.16, 2.36, 31.78], [3.24, 0.86, 30.91], [2.06, 2.37, 30.45], [0.47, 3.91, 43.61], [1.01, 5.45, 42.59], [1.96, 3.91, 41.73], [4.18, 5.45, 41.06], [3.23, 3.91, 40.25], [2.32, 5.45, 39.4], [0.15, 3.91, 38.77], [1.05, 5.45, 37.92], [1.94, 3.91, 37.07], [4.12, 5.44, 36.46], [3.22, 3.9, 35.6], [2.27, 5.44, 34.81], [0.12, 3.91, 34.09], [1.08, 5.44, 33.28], [2.04, 3.92, 32.5], [0.06, 5.46, 31.47], [3.29, 3.87, 30.87], [2.29, 5.41, 29.91]], "largest_force_eV_per_A": 0.03}, "notes_on_the_results": {"warnings": ["Alone, the slab of NbRuSb has states deep in its gap, as a face that isn't fully reconstructed does. Its bare levels, the dipole and the work may therefore be far from a real surface's, and so may the line-up where the crystals hardly bond.", "The Fermi level has reached r²SCAN's own valence band, whose carriers hold it back, so the barriers are less sure. The edges are read just behind the relaxed atoms."]}, "run_times": ["structure search with the learned potential PET-MAD and D3 (69 atoms): 124 s on 16 vCPUs (Intel Xeon).", "r²SCAN+rVV10 potentials and edges of a bulk crystal in our DFT code (3 atoms): 7 s on 16 vCPUs (Intel Xeon).", "HSE06 band edges of a bulk crystal in our DFT code (3 atoms): 9 s on 16 vCPUs (AMD EPYC).", "r²SCAN+rVV10 relaxation of a slab in our DFT code, 3 runs (33 to 69 atoms): 74 to 292 s each on 16 vCPUs (Intel Xeon).", "r²SCAN+rVV10 single point of a slab in our DFT code, 3 runs (33 to 69 atoms): 57 to 285 s each on 16 vCPUs (Intel Xeon)."]}